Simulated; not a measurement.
{"property": "how strain changes a point defect's energies", "host": "rutile SnO2", "formula": "SnO2", "defect": "N on a site of O paired with Ta on a site of Sn", "symbol": "N_O–Ta_Sn", "method": "Plane-wave PAW DFT, in a supercell of 120 sites with one k-point away from Γ, Gaussian smearing of 0.01 eV and no symmetry, at 0 K and without vibrations, dispersion or spin–orbit coupling. Each charge starts from its own lowest site, structure and spin, which a search of many sites, rebonded shapes and random moves had found in r²SCAN and HSE06, without strain and with an older build. HSE06 relaxed the atoms to 0.005 eV/Å without strain, and to 0.01 at each strain of the series. DD-r²SCAN and r²SCAN each moved the atoms again, without strain. Each method has its own lattice and elastic constants, and its cutoff's middle is 510 eV in HSE06, 570 eV in DD-r²SCAN and 570 eV in r²SCAN. DD-r²SCAN is a dielectric-dependent global hybrid on r²SCAN, whose 24.3% of exact exchange is the inverse of r²SCAN's optical permittivity. G₀W₀ gives only the slope of the host's gap, on r²SCAN's orbitals and lattice and among 4×4×4 k-points, and warned that its gap or screening isn't converged. Each relaxed cell was searched for lower electronic states, with an open shell's net spin held. A strained one starts from the unstrained structure and magnetic order, so another form may come lower under strain. Dipoles come from the stress less the perfect supercell's, averaged over the defect's own symmetry. Charged formation energies have Kumagai and Oba's correction, with r²SCAN's static permittivity and its slope in the strain. Their dipoles take the band edge's own slope, in place of the program's estimated offset.", "known_error": "Against measurements, and as a share of their mean size, HSE06 missed the volumes of 12 dopants in Si, Ge, GaAs and diamond by 20% on average, the pressure shifts of 16 levels in Si, Ge, GaAs and InP by 19%, and the traceless dipoles of 6 defects in Si and diamond by 26%, with every clear sign right. Most of those levels' shifts are largely the band's own. No other host was checked, and so no oxide or nitride.", "definitions": "Strain and stress are positive in tension. The conventional cell's a lies along x and its b in the plane of x and y, and tensors are listed as xx, yy, zz, yz, xz and xy. The elastic dipole is minus the formation energy's slope in the strain, with the atoms' chemical potentials fixed. The relaxation volume is that energy's slope in the pressure, where 1 Å³ is 6.24 meV/GPa. It's the crystal's change of volume at a fixed number of sites. An atom's listed neighbours are only its nearest, and may leave out bonds that are over about a tenth longer. A charged defect's values depend on where its electrons go, and have the Fermi level tied to the valence band's top unless they name the conduction band. Where a strain splits either edge, dipoles and slopes take its mean, while the series takes the highest valence state and the lowest conduction one. Under biaxial strain the crystal is a film on the named plane with a free face, and under uniaxial stress a bar along the named direction with free sides, both by linear elasticity. The values hold only for the printed form and its copies under the host's symmetry. Any form on an unlike site or along an unlike bond wasn't strained, though it can lie close in energy and have slopes of the other sign.", "notes": ["At the charge +1: In the search this pair lay above its separated parts at every Fermi level, so it isn't bound, and would last only while they can't move.", "By the search it can also take the charge +6, at which it wasn't strained.", "All the methods share a supercell and k-point that needn't have the host's symmetry. Where an unpaired electron has nearly equal orbitals to choose from, that can pick one or turn the dipole."], "host_crystal": {"space_group": "P4_2/mnm", "a_b_c_Å": {"HSE06": [4.755, 4.755, 3.188], "DD-r²SCAN": [4.721, 4.721, 3.172], "r²SCAN": [4.76, 4.76, 3.201]}, "volume_per_atom_Å3": {"HSE06": 12.01, "DD-r²SCAN": 11.78, "r²SCAN": 12.08}, "bulk_modulus_GPa": {"HSE06": 206, "DD-r²SCAN": 227, "r²SCAN": 203}, "elastic_constants_in_HSE06_GPa": {"C11": 259, "C12": 173, "C13": 155, "C33": 454, "C44": 101, "C66": 206}, "band_gap_eV": {"HSE06": 2.94, "DD-r²SCAN": 4.32, "r²SCAN": 1.78}, "gap_under_pressure_meV_per_GPa": {"HSE06": 55.0, "DD-r²SCAN": 53.7, "r²SCAN": 53.5, "G₀W₀": 69.0}, "dipole_to_add_per_unit_charge_for_the_conduction_band_in_HSE06_eV": [10.5, 10.5, 15.2, 0.0, 0.0, 0.0]}, "states": [{"charge": 1, "net_spin_μB": 1, "structure_in_HSE06": {"point_group_within_0.04_Å": "mm2", "in_words": "One Ta has 5 O at 1.97 to 1.99 Å and 1 N at 2.11 Å, and lies on a site of Sn, which in the perfect crystal has 6 neighbours at a mean 2.06 Å. One N has 1 Ta at 2.11 Å and 2 Sn at 2.12 Å, and lies on a site of O, which in the perfect crystal has 3 neighbours at a mean 2.06 Å. The largest moments, in μB, are 0.79 on N.", "nearest_atoms_Å": ["Ta -0.75 -0.75 0.00", "N 0.75 0.75 0.00", "O -2.13 -2.14 0.00", "O -1.59 0.22 1.51", "O 0.22 -1.59 -1.51", "O 0.22 -1.59 1.51", "O -1.59 0.22 -1.51", "Sn 1.73 1.73 -1.60", "Sn 1.73 1.73 1.60"]}, "Bader_charges_and_volumes_in_HSE06": "Ta +3.12 e and 9.0 Å³; N -1.16 e and 13.7 Å³; the perfect host's O -1.32 e and 13.1 Å³; the perfect host's Sn +2.64 e and 9.8 Å³", "elastic_dipole_eV": {"HSE06": [1.9, 1.9, -0.9, 0.0, 0.0, -0.4], "DD-r²SCAN": [2.4, 2.4, -0.4, 0.0, 0.0, 0.0], "r²SCAN": [1.7, 1.7, -1.1, 0.0, 0.0, -0.5]}, "relaxation_volume_Å3": {"HSE06": 1.1, "DD-r²SCAN": 1.3, "r²SCAN": 0.9}, "relaxation_volume_with_the_Fermi_level_at_the_conduction_band_Å3": {"HSE06": 9.9, "DD-r²SCAN": 9.9, "r²SCAN": 9.5}, "slopes_of_the_formation_energy": {"meV_per_%_of_biaxial_strain": {"(0 0 1)": {"HSE06": -44, "DD-r²SCAN": -50, "r²SCAN": -41}}, "meV_per_%_of_strain_under_uniaxial_stress": {"[1 0 0]": {"HSE06": -9, "DD-r²SCAN": -10, "r²SCAN": -8}}}}, {"charge": 0, "net_spin_μB": 0, "structure_in_HSE06": {"point_group_within_0.1_Å": "m", "in_words": "One N has 1 Ta at 1.89 Å and 2 Sn at 2.06 to 2.08 Å, and lies on a site of O, which in the perfect crystal has 3 neighbours at a mean 2.06 Å. One Ta has 1 N at 1.89 Å and 5 O at 2.00 to 2.15 Å, and lies on a site of Sn, which in the perfect crystal has 6 neighbours at a mean 2.06 Å.", "nearest_atoms_Å": ["N 0.44 -0.44 -0.71", "Ta -0.44 0.43 0.71", "O -1.42 1.42 -0.72", "O 0.42 -0.42 2.32", "O -1.94 -0.93 0.82", "O 0.93 1.94 0.82", "Sn 1.89 -1.89 -0.79", "Sn -0.45 0.45 -2.37", "O -1.40 1.40 2.37"]}, "Bader_charges_and_volumes_in_HSE06": "N -1.57 e and 14.1 Å³; Ta +3.03 e and 9.3 Å³", "elastic_dipole_eV": {"HSE06": [0.1, 0.1, -1.0, 1.1, -1.1, -1.0], "DD-r²SCAN": [0.6, 0.6, -0.5, 1.0, -1.0, -1.1], "r²SCAN": [0.1, 0.1, -1.1, 1.1, -1.1, -1.0]}, "relaxation_volume_Å3": {"HSE06": -0.1, "DD-r²SCAN": 0.3, "r²SCAN": -0.1}, "slopes_of_the_formation_energy": {"meV_per_%_of_biaxial_strain": {"(0 0 1)": {"HSE06": -8, "DD-r²SCAN": -16, "r²SCAN": -10}}, "meV_per_%_of_strain_under_uniaxial_stress": {"[1 0 0]": {"HSE06": -2, "DD-r²SCAN": -3, "r²SCAN": -2}}}}], "levels": [{"transition": "(+1/0)", "notes": ["These charges' lowest forms are different centres, on unlike sites, along unlike axes or with their parts exchanged. So this level and its shifts hold only if the defect can move from one to the other."], "above_the_valence_band_eV": {"HSE06": 1.54, "DD-r²SCAN": 2.2, "r²SCAN": 0.71}, "growth_of_its_distance_from_the_valence_band_meV_per_GPa": {"HSE06": -7, "DD-r²SCAN": -6, "r²SCAN": -6}, "growth_of_its_distance_from_the_conduction_band_meV_per_GPa": {"HSE06": 62, "DD-r²SCAN": 60, "r²SCAN": 60}}], "agreement_of_the_methods": "Each of the defect's volumes and slopes has 3 methods. Of the 7 that aren't close to zero, they agree on every sign, and their range is a median 17% of the largest size. They agree on the order of the charges' volumes.", "series_in_HSE06": {"hydrostatic_pressure": {"volume_change_%": [-1.5, 0.0, 1.5], "pressure_GPa": [3.22, 0.0, -2.96], "band_gap_eV": [3.117, 2.944, 2.778], "charge_+1": {"change_in_formation_energy_meV": [22, 0, -21], "the_same_at_the_conduction_band_meV": [195, 0, -187], "mean_distance_from_Ta_to_its_5_nearest_O_Å": [1.975, 1.981, 1.985], "mean_distance_from_N_to_its_1_nearest_Ta_Å": [2.097, 2.113, 2.128]}, "charge_0": {"change_in_formation_energy_meV": [-1, 0, 3], "mean_distance_from_N_to_its_1_nearest_Ta_Å": [1.884, 1.887, 1.89], "mean_distance_from_Ta_to_its_1_nearest_N_Å": [1.884, 1.887, 1.89]}, "(+1/0)_between_different_centres_above_the_valence_band_eV": [1.522, 1.544, 1.568]}, "biaxial_strain_on_(0 0 1)": {"strain_%": [-2.0, -1.0, 0.0, 1.0, 2.0], "stress_GPa": [-6.99, -3.38, 0.0, 3.14, 6.02], "volume_change_per_unit_strain": 1.32, "band_gap_eV": [3.184, 3.058, 2.944, 2.844, 2.76], "rise_of_the_valence_top_beyond_its_mean_slope_meV": [-8, -2, 0, -2, -9], "charge_+1": {"change_in_formation_energy_meV": [92, 45, 0, -44, -88], "the_same_at_the_conduction_band_meV": [331, 159, 0, -145, -273], "mean_distance_from_Ta_to_its_5_nearest_O_Å": [1.976, 1.979, 1.981, 1.982, 1.984], "mean_distance_from_N_to_its_1_nearest_Ta_Å": [2.078, 2.094, 2.113, 2.132, 2.151]}, "charge_0": {"change_in_formation_energy_meV": [23, 10, 0, -7, -10], "mean_distance_from_N_to_its_1_nearest_Ta_Å": [1.885, 1.887, 1.887, 1.888, 1.888], "mean_distance_from_Ta_to_its_1_nearest_N_Å": [1.885, 1.887, 1.887, 1.888, 1.888]}, "(+1/0)_between_different_centres_above_the_valence_band_eV": [1.476, 1.509, 1.544, 1.582, 1.623]}, "uniaxial_stress_along_[1 0 0]": {"strain_%": [-1.0, 0.0, 1.0], "stress_GPa": [-1.34, 0.0, 1.36], "volume_change_per_unit_strain": 0.27, "band_gap_eV": [2.968, 2.944, 2.923], "charge_+1": {"change_in_formation_energy_meV": [6, 0, -12], "the_same_at_the_conduction_band_meV": [30, 0, -33], "mean_distance_from_Ta_to_its_5_nearest_O_Å": [1.98, 1.981, 1.981], "mean_distance_from_N_to_its_1_nearest_Ta_Å": [2.109, 2.113, 2.116]}, "charge_0": {"change_in_formation_energy_meV": [2, 0, -1], "mean_distance_from_N_to_its_1_nearest_Ta_Å": [1.887, 1.887, 1.887], "mean_distance_from_Ta_to_its_1_nearest_N_Å": [1.887, 1.887, 1.887]}, "(+1/0)_between_different_centres_above_the_valence_band_eV": [1.54, 1.544, 1.555]}}, "run_times": ["HSE06 relaxation and search for lower states of the perfect supercell, in the DFT code (120 atoms): 27 s on one H200.", "HSE06 relaxation and search for lower states, in the DFT code, 2 runs (120 atoms): 27 to 34 s each on one H100.", "HSE06 relaxations and searches for lower states under strain of the perfect supercell, in the DFT code, 2 runs (120 atoms): 42 to 43 s each on one H200.", "HSE06 relaxations and searches for lower states under strain of the perfect supercell, in the DFT code (120 atoms): 67 s on one H100.", "HSE06 relaxations and searches for lower states under strain, in the DFT code, 2 runs (120 atoms): 160 to 162 s each on one H100.", "DD-r²SCAN relaxation and search for lower states of the perfect supercell, in the DFT code (120 atoms): 31 s on one H200.", "DD-r²SCAN relaxation and search for lower states, in the DFT code, 2 runs (120 atoms): 35 to 37 s each on one H100.", "r²SCAN relaxation and search for lower states of the perfect supercell, in the DFT code (120 atoms): 69 s on 8 vCPUs (AMD EPYC).", "r²SCAN relaxation and search for lower states, in the DFT code, 2 runs (120 atoms): 154 to 187 s each on 8 vCPUs (AMD EPYC 9755)."]}